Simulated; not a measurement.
{"series": "Reactions with CH3OH in the gas: oxidative addition, by its O–H", "what_changes": "the precursor, which may be a fragment of one or the product of its earlier exchanges, and may never have been made", "about": "These values are gathered from the members' own records, and the series may have further members that aren't given here. A pair of members is compared in the methods that have both. The methods disagree on it if two put it in opposite orders, each by more than any stated margin, and it's otherwise too close to tell if one is within that margin. Signs are counted likewise. A percentage is null where the mean size is within the margin. Agreement between methods doesn't show that they're right.", "quantities": [{"quantity": "the reaction's enthalpy at 298 K, in kJ/mol", "methods_and_checks": ["Single points in def2-TZVPD in PySCF, on ωB97X-D3(BJ) structures (or in a few cases ωB97X-V's) that the learned potential OrbMol-v2 proposed, with harmonic thermal terms. Each is one reaction of free molecules in the gas, which was listed by rule, and the pair may react faster in another way. Against measurements on small molecules, ωB97M-V missed three of our five marks. Its reaction enthalpies are off by 7 kJ/mol on average (8%) in 27 cases with no transition metal, which passed, and by 20 (24%) in 14 with one, which missed. Its 16 rates of abstraction are off threefold on average, which passed. Its 12 other rates are off twentyfold, and their changes between like cases by 106%, which missed. The worst are its only two of transition metals: Ti(NMe2)4 with NH3 is ten million times too slow, for no known reason, and Fe(CO)4 with H2, which changes spin, 20,000 times too fast. Its 20 activation energies are off by 7 kJ/mol (42%), which missed. In that order CCSD(T), which lacks that Ti case, is off by 6%, 16%, elevenfold, eightfold and 21%. Four more cases have no calculated rate. Nearly all the rates are of silanes and germanes, and none is of Mo, W, Ru, Rh or Ir, nor of an exchange between centres, a silylation, an addition to an oxo or a transfer of O."], "members": [{"member": "Co(CH2CHCH2)(CO)2 + CH3OH → CoH(CH2CHCH2)(CH3O)(CO)2", "note": "Its own record has doubts.", "ωB97M-V": 55.3, "PW6B95-D3(BJ)": 72.4, "PBE0-D3(BJ)": 73.3, "r²SCAN-D4": 46.3}, {"member": "Co(CO)2(NO) + CH3OH → CoH(CH3O)(CO)2(NO)", "note": "Its own record has doubts.", "ωB97M-V": 74.8, "PW6B95-D3(BJ)": 89.0, "PBE0-D3(BJ)": 93.9, "r²SCAN-D4": 71.7}, {"member": "Co(CO)3 + CH3OH → CoH(CH3O)(CO)3", "note": "Its own record has doubts.", "ωB97M-V": 28.6, "PW6B95-D3(BJ)": 41.2, "PBE0-D3(BJ)": 42.8, "r²SCAN-D4": 11.7}, {"member": "CoCp(CO) + CH3OH → CoH(CH3O)Cp(CO) (Cp is cyclopentadienyl, C5H5) (CoCp(CO) as a triplet)", "note": "Its own record has doubts.", "ωB97M-V": 48.0, "PW6B95-D3(BJ)": 57.7, "PBE0-D3(BJ)": 58.6, "r²SCAN-D4": -6.4}, {"member": "Cu(acac) + CH3OH → CuH(CH3O)(acac) (acac is acetylacetonate, C5H7O2)", "note": "Its own record has doubts.", "ωB97M-V": 111.7, "PW6B95-D3(BJ)": 105.4, "PBE0-D3(BJ)": 93.8, "r²SCAN-D4": 19.6}, {"member": "Cu(hfac) + CH3OH → CuH(CH3O)(hfac) (hfac is hexafluoroacetylacetonate, C5HO2F6)", "note": "Its own record has doubts.", "ωB97M-V": 126.9, "PW6B95-D3(BJ)": 121.8, "PBE0-D3(BJ)": 110.5, "r²SCAN-D4": 35.8}, {"member": "CuCp + CH3OH → CuH(CH3O)Cp (Cp is cyclopentadienyl, C5H5)", "note": "Its own record has doubts.", "ωB97M-V": 82.2, "PW6B95-D3(BJ)": 69.9, "PBE0-D3(BJ)": 57.6, "r²SCAN-D4": -19.5}, {"member": "Ir(C2H4)(acac) + CH3OH → IrH(C2H4)(CH3O)(acac) (acac is acetylacetonate, C5H7O2)", "note": "Its own record has doubts.", "ωB97M-V": -115.7, "PW6B95-D3(BJ)": -109.5, "PBE0-D3(BJ)": -115.4, "r²SCAN-D4": -139.5}, {"member": "Ir(C2H4)Cp + CH3OH → IrH(C2H4)(CH3O)Cp (Cp is cyclopentadienyl, C5H5)", "note": "Its own record has doubts.", "ωB97M-V": -93.1, "PW6B95-D3(BJ)": -82.6, "PBE0-D3(BJ)": -88.3, "r²SCAN-D4": -108.7}, {"member": "Ir(CH2CHCH2)(CO)2 + CH3OH → IrH(CH2CHCH2)(CH3O)(CO)2", "note": "Its own record has doubts.", "ωB97M-V": 15.2, "PW6B95-D3(BJ)": 29.8, "PBE0-D3(BJ)": 23.6, "r²SCAN-D4": 5.5}, {"member": "Ir(CH2CHCH2)(CO)3 + CH3OH → IrH(CH2CHCH2)(CH3O)(CO)3", "note": "Its own record has doubts.", "ωB97M-V": 57.6, "PW6B95-D3(BJ)": 69.6, "PBE0-D3(BJ)": 72.0, "r²SCAN-D4": 55.3}, {"member": "Ir(EtCp) + CH3OH → IrH(CH3O)(EtCp) (EtCp is ethylcyclopentadienyl, C7H9) (Ir(EtCp) as a triplet)", "note": "Its own record has doubts.", "ωB97M-V": -270.2, "PW6B95-D3(BJ)": -271.5, "PBE0-D3(BJ)": -271.7, "r²SCAN-D4": -288.1}, {"member": "Ir(EtCp)(CO) + CH3OH → IrH(CH3O)(EtCp)(CO) (EtCp is ethylcyclopentadienyl, C7H9) (Ir(EtCp)(CO) as a triplet)", "note": "Its own record has doubts.", "ωB97M-V": -146.6, "PW6B95-D3(BJ)": -140.7, "PBE0-D3(BJ)": -141.8, "r²SCAN-D4": -153.3}, {"member": "Ir(Me-amd)(CO) + CH3OH → IrH(Me-amd)(CH3O)(CO) (Me-amd is N,N'-dimethylacetamidinate, C4H9N2)", "note": "Its own record has doubts.", "ωB97M-V": -126.9, "PW6B95-D3(BJ)": -119.9, "PBE0-D3(BJ)": -130.4, "r²SCAN-D4": -152.3}, {"member": "Ir(Me-amd)(CO)2 + CH3OH → IrH(Me-amd)(CH3O)(CO)2 (Me-amd is N,N'-dimethylacetamidinate, C4H9N2)", "note": "Its own record has doubts.", "ωB97M-V": 11.6, "PW6B95-D3(BJ)": 26.6, "PBE0-D3(BJ)": 19.8, "r²SCAN-D4": -2.1}, {"member": "Ir(MeCp) + CH3OH → IrH(CH3O)(MeCp) (MeCp is methylcyclopentadienyl, C6H7) (Ir(MeCp) as a triplet)", "note": "Its own record has doubts.", "ωB97M-V": -268.4, "PW6B95-D3(BJ)": -270.2, "PBE0-D3(BJ)": -270.6, "r²SCAN-D4": -287.6}, {"member": "Ir(acac) + CH3OH → IrH(CH3O)(acac) (acac is acetylacetonate, C5H7O2)", "note": "Its own record has doubts.", "ωB97M-V": -185.0, "PW6B95-D3(BJ)": -179.7, "PBE0-D3(BJ)": -184.1, "r²SCAN-D4": -204.7}, {"member": "Ir(acac)(CO) + CH3OH → IrH(CH3O)(acac)(CO) (acac is acetylacetonate, C5H7O2)", "note": "Its own record has doubts.", "ωB97M-V": -120.4, "PW6B95-D3(BJ)": -112.5, "PBE0-D3(BJ)": -121.0, "r²SCAN-D4": -141.6}, {"member": "Ir(acac)(CO)2 + CH3OH → IrH(CH3O)(acac)(CO)2 (acac is acetylacetonate, C5H7O2)", "note": "Its own record has doubts.", "ωB97M-V": 33.9, "PW6B95-D3(BJ)": 47.7, "PBE0-D3(BJ)": 40.8, "r²SCAN-D4": 18.4}, {"member": "Ir(acac)(cod) + CH3OH → IrH(CH3O)(acac)(cod) (acac is acetylacetonate, C5H7O2) (cod is 1,5-cyclooctadiene, C8H12)", "note": "Its own record has doubts.", "ωB97M-V": 29.7, "PW6B95-D3(BJ)": 43.3, "PBE0-D3(BJ)": 39.2, "r²SCAN-D4": 14.9}, {"member": "Ir(hfac)(CO) + CH3OH → IrH(CH3O)(hfac)(CO) (hfac is hexafluoroacetylacetonate, C5HO2F6)", "note": "Its own record has doubts.", "ωB97M-V": -124.2, "PW6B95-D3(BJ)": -116.5, "PBE0-D3(BJ)": -125.1, "r²SCAN-D4": -146.8}, {"member": "Ir(hfac)(CO)2 + CH3OH → IrH(CH3O)(hfac)(CO)2 (hfac is hexafluoroacetylacetonate, C5HO2F6)", "note": "Its own record has doubts.", "ωB97M-V": 26.0, "PW6B95-D3(BJ)": 40.4, "PBE0-D3(BJ)": 33.7, "r²SCAN-D4": 10.8}, {"member": "IrCl(CO)2 + CH3OH → IrH(CH3O)Cl(CO)2", "note": "Its own record has doubts.", "ωB97M-V": -39.2, "PW6B95-D3(BJ)": -27.3, "PBE0-D3(BJ)": -31.6, "r²SCAN-D4": -49.5}, {"member": "IrCl(CO)3 + CH3OH → IrH(CH3O)Cl(CO)3", "note": "Its own record has doubts.", "ωB97M-V": 48.7, "PW6B95-D3(BJ)": 64.1, "PBE0-D3(BJ)": 57.7, "r²SCAN-D4": 39.7}, {"member": "IrCl3 + CH3OH → IrH(CH3O)Cl3 (IrCl3 as a triplet) (IrH(CH3O)Cl3 as a triplet)", "note": "Its own record has doubts.", "ωB97M-V": -10.0, "PW6B95-D3(BJ)": -25.7, "PBE0-D3(BJ)": -34.9, "r²SCAN-D4": -71.0}, {"member": "IrCp + CH3OH → IrH(CH3O)Cp (Cp is cyclopentadienyl, C5H5) (IrCp as a triplet)", "note": "Its own record has doubts.", "ωB97M-V": -265.9, "PW6B95-D3(BJ)": -269.6, "PBE0-D3(BJ)": -271.5, "r²SCAN-D4": -291.3}, {"member": "IrCp(CO) + CH3OH → IrH(CH3O)Cp(CO) (Cp is cyclopentadienyl, C5H5) (IrCp(CO) as a triplet)", "note": "Its own record has doubts.", "ωB97M-V": -133.7, "PW6B95-D3(BJ)": -128.7, "PBE0-D3(BJ)": -131.3, "r²SCAN-D4": -143.0}, {"member": "IrH(CO)3 + CH3OH → IrH2(CH3O)(CO)3", "note": "Its own record has doubts.", "ωB97M-V": -0.6, "PW6B95-D3(BJ)": 17.5, "PBE0-D3(BJ)": 10.4, "r²SCAN-D4": -5.9}, {"member": "Mo(C6H6)(CO)2 + CH3OH → MoH(C6H6)(CH3O)(CO)2 (C6H6 is benzene, C6H6)", "note": "Its own record has doubts.", "ωB97M-V": -68.1, "PW6B95-D3(BJ)": -53.7, "PBE0-D3(BJ)": -53.2, "r²SCAN-D4": -73.3}, {"member": "Mo(CH2CHCH2)Cp(CO) + CH3OH → MoH(CH2CHCH2)(CH3O)Cp(CO) (Cp is cyclopentadienyl, C5H5)", "note": "Its own record has doubts.", "ωB97M-V": -51.5, "PW6B95-D3(BJ)": -50.7, "PBE0-D3(BJ)": -48.0, "r²SCAN-D4": -69.9}, {"member": "Mo(CO)5 + CH3OH → MoH(CH3O)(CO)5", "note": "Its own record has doubts.", "ωB97M-V": 6.5, "PW6B95-D3(BJ)": 28.4, "PBE0-D3(BJ)": 29.4, "r²SCAN-D4": 16.8}, {"member": "Mo(EtCp)2 + CH3OH → MoH(CH3O)(EtCp)2 (EtCp is ethylcyclopentadienyl, C7H9) (Mo(EtCp)2 as a triplet)", "note": "Its own record has doubts.", "ωB97M-V": -98.9, "PW6B95-D3(BJ)": -109.1, "PBE0-D3(BJ)": -96.9, "r²SCAN-D4": -126.5}, {"member": "MoBr4 + CH3OH → MoH(CH3O)Br4 (MoBr4 as a triplet)", "note": "Its own record has doubts.", "ωB97M-V": 120.8, "PW6B95-D3(BJ)": 102.7, "PBE0-D3(BJ)": 101.9, "r²SCAN-D4": 69.6}, {"member": "MoCl4 + CH3OH → MoH(CH3O)Cl4 (MoCl4 as a triplet)", "note": "Its own record has doubts.", "ωB97M-V": 126.7, "PW6B95-D3(BJ)": 104.0, "PBE0-D3(BJ)": 102.9, "r²SCAN-D4": 57.9}, {"member": "MoCp(CO)(NO) + CH3OH → MoH(CH3O)Cp(CO)(NO) (Cp is cyclopentadienyl, C5H5)", "note": "Its own record has doubts.", "ωB97M-V": -84.5, "PW6B95-D3(BJ)": -78.5, "PBE0-D3(BJ)": -81.8, "r²SCAN-D4": -103.8}, {"member": "MoCp2 + CH3OH → MoH(CH3O)Cp2 (Cp is cyclopentadienyl, C5H5) (MoCp2 as a triplet)", "note": "Its own record has doubts.", "ωB97M-V": -76.9, "PW6B95-D3(BJ)": -88.8, "PBE0-D3(BJ)": -80.7, "r²SCAN-D4": -108.3}, {"member": "MoHCp(CO)2 + CH3OH → MoH2(CH3O)Cp(CO)2 (Cp is cyclopentadienyl, C5H5)", "note": "Its own record has doubts.", "ωB97M-V": -49.4, "PW6B95-D3(BJ)": -39.9, "PBE0-D3(BJ)": -41.1, "r²SCAN-D4": -59.5}, {"member": "MoI4 + CH3OH → MoH(CH3O)I4 (MoI4 as a triplet)", "note": "Its own record has doubts.", "ωB97M-V": 87.9, "PW6B95-D3(BJ)": 74.2, "PBE0-D3(BJ)": 73.5, "r²SCAN-D4": 56.6}, {"member": "NbCp(CO)3 + CH3OH → NbH(CH3O)Cp(CO)3 (Cp is cyclopentadienyl, C5H5)", "note": "Its own record has doubts.", "ωB97M-V": -96.3, "PW6B95-D3(BJ)": -73.8, "PBE0-D3(BJ)": -60.7, "r²SCAN-D4": -70.9}, {"member": "NbHCp2 + CH3OH → NbH2(CH3O)Cp2 (Cp is cyclopentadienyl, C5H5) (NbHCp2 as a triplet)", "note": "Its own record has doubts.", "ωB97M-V": -83.3, "PW6B95-D3(BJ)": -94.3, "PBE0-D3(BJ)": -85.7, "r²SCAN-D4": -107.1}, {"member": "Ni(CO)3 + CH3OH → NiH(CH3O)(CO)3", "note": "Its own record has doubts.", "ωB97M-V": 118.7, "PW6B95-D3(BJ)": 132.2, "PBE0-D3(BJ)": 132.7, "r²SCAN-D4": 111.4}, {"member": "Pt(CH2CHCH2)2 + CH3OH → PtH(CH2CHCH2)2(CH3O)", "note": "Its own record has doubts.", "ωB97M-V": 116.8, "PW6B95-D3(BJ)": 121.4, "PBE0-D3(BJ)": 114.3, "r²SCAN-D4": 87.9}, {"member": "Pt(CH3)2 + CH3OH → PtH(CH3O)(CH3)2", "note": "Its own record has doubts.", "ωB97M-V": -0.2, "PW6B95-D3(BJ)": 7.1, "PBE0-D3(BJ)": -2.2, "r²SCAN-D4": -24.5}, {"member": "Pt(CH3)2(CO) + CH3OH → PtH(CH3O)(CH3)2(CO)", "note": "Its own record has doubts.", "ωB97M-V": 45.4, "PW6B95-D3(BJ)": 55.9, "PBE0-D3(BJ)": 49.7, "r²SCAN-D4": 29.4}, {"member": "Pt(CH3)2(CO)2 + CH3OH → PtH(CH3O)(CH3)2(CO)2", "note": "Its own record has doubts.", "ωB97M-V": 125.8, "PW6B95-D3(BJ)": 136.3, "PBE0-D3(BJ)": 132.2, "r²SCAN-D4": 111.4}, {"member": "Pt(CH3)2(cod) + CH3OH → PtH(CH3O)(CH3)2(cod) (cod is 1,5-cyclooctadiene, C8H12)", "note": "Its own record has doubts.", "ωB97M-V": 92.2, "PW6B95-D3(BJ)": 99.2, "PBE0-D3(BJ)": 102.1, "r²SCAN-D4": 79.8}, {"member": "Pt(acac)2 + CH3OH → PtH(CH3O)(acac)2 (acac is acetylacetonate, C5H7O2)", "note": "Its own record has doubts.", "ωB97M-V": 99.5, "PW6B95-D3(BJ)": 104.8, "PBE0-D3(BJ)": 93.5, "r²SCAN-D4": 60.5}, {"member": "PtCl2(CO) + CH3OH → PtH(CH3O)Cl2(CO)", "note": "Its own record has doubts.", "ωB97M-V": 56.8, "PW6B95-D3(BJ)": 58.5, "PBE0-D3(BJ)": 51.5, "r²SCAN-D4": 23.9}, {"member": "PtCl2(CO)2 + CH3OH → PtH(CH3O)Cl2(CO)2", "note": "Its own record has doubts.", "ωB97M-V": 175.1, "PW6B95-D3(BJ)": 186.1, "PBE0-D3(BJ)": 184.3, "r²SCAN-D4": 165.9}, {"member": "Rh(C2H4)(acac) + CH3OH → RhH(C2H4)(CH3O)(acac) (acac is acetylacetonate, C5H7O2)", "note": "Its own record has doubts.", "ωB97M-V": -30.2, "PW6B95-D3(BJ)": -26.1, "PBE0-D3(BJ)": -31.8, "r²SCAN-D4": -70.2}, {"member": "Rh(C2H4)2(acac) + CH3OH → RhH(C2H4)2(CH3O)(acac) (acac is acetylacetonate, C5H7O2)", "note": "Its own record has doubts.", "ωB97M-V": 92.3, "PW6B95-D3(BJ)": 101.0, "PBE0-D3(BJ)": 100.0, "r²SCAN-D4": 64.8}, {"member": "Rh(C2H4)Cp + CH3OH → RhH(C2H4)(CH3O)Cp (Cp is cyclopentadienyl, C5H5)", "note": "Its own record has doubts.", "ωB97M-V": -26.6, "PW6B95-D3(BJ)": -21.7, "PBE0-D3(BJ)": -27.3, "r²SCAN-D4": -61.0}, {"member": "Rh(CH2CHCH2)(CO) + CH3OH → RhH(CH2CHCH2)(CH3O)(CO)", "note": "Its own record has doubts.", "ωB97M-V": 8.1, "PW6B95-D3(BJ)": 19.3, "PBE0-D3(BJ)": 11.8, "r²SCAN-D4": -21.5}, {"member": "Rh(CH2CHCH2)(CO)2 + CH3OH → RhH(CH2CHCH2)(CH3O)(CO)2", "note": "Its own record has doubts.", "ωB97M-V": 84.0, "PW6B95-D3(BJ)": 97.8, "PBE0-D3(BJ)": 94.1, "r²SCAN-D4": 68.4}, {"member": "Rh(EtCp) + CH3OH → RhH(CH3O)(EtCp) (EtCp is ethylcyclopentadienyl, C7H9) (Rh(EtCp) as a triplet)", "note": "Its own record has doubts.", "ωB97M-V": -100.0, "PW6B95-D3(BJ)": -106.7, "PBE0-D3(BJ)": -113.4, "r²SCAN-D4": -169.7}, {"member": "Rh(EtCp)(CO) + CH3OH → RhH(CH3O)(EtCp)(CO) (EtCp is ethylcyclopentadienyl, C7H9)", "note": "Its own record has doubts.", "ωB97M-V": -56.9, "PW6B95-D3(BJ)": -51.1, "PBE0-D3(BJ)": -58.3, "r²SCAN-D4": -91.2}, {"member": "Rh(Me-amd)(CO)2 + CH3OH → RhH(Me-amd)(CH3O)(CO)2 (Me-amd is N,N'-dimethylacetamidinate, C4H9N2)", "note": "Its own record has doubts.", "ωB97M-V": 82.7, "PW6B95-D3(BJ)": 94.0, "PBE0-D3(BJ)": 89.9, "r²SCAN-D4": 57.6}, {"member": "Rh(MeCp) + CH3OH → RhH(CH3O)(MeCp) (MeCp is methylcyclopentadienyl, C6H7) (Rh(MeCp) as a triplet)", "note": "Its own record has doubts.", "ωB97M-V": -97.9, "PW6B95-D3(BJ)": -105.5, "PBE0-D3(BJ)": -112.1, "r²SCAN-D4": -169.1}, {"member": "Rh(acac) + CH3OH → RhH(CH3O)(acac) (acac is acetylacetonate, C5H7O2) (Rh(acac) as a triplet)", "note": "Its own record has doubts.", "ωB97M-V": -89.6, "PW6B95-D3(BJ)": -99.7, "PBE0-D3(BJ)": -103.3, "r²SCAN-D4": -159.0}, {"member": "Rh(acac)(CO) + CH3OH → RhH(CH3O)(acac)(CO) (acac is acetylacetonate, C5H7O2)", "note": "Its own record has doubts.", "ωB97M-V": -27.9, "PW6B95-D3(BJ)": -21.6, "PBE0-D3(BJ)": -28.3, "r²SCAN-D4": -62.8}, {"member": "Rh(acac)(cod) + CH3OH → RhH(CH3O)(acac)(cod) (acac is acetylacetonate, C5H7O2) (cod is 1,5-cyclooctadiene, C8H12)", "note": "Its own record has doubts.", "ωB97M-V": 93.4, "PW6B95-D3(BJ)": 102.0, "PBE0-D3(BJ)": 102.0, "r²SCAN-D4": 66.7}, {"member": "Rh(hfac)(CO) + CH3OH → RhH(CH3O)(hfac)(CO) (hfac is hexafluoroacetylacetonate, C5HO2F6)", "note": "Its own record has doubts.", "ωB97M-V": -25.7, "PW6B95-D3(BJ)": -20.7, "PBE0-D3(BJ)": -28.1, "r²SCAN-D4": -65.9}, {"member": "Rh(hfac)(CO)2 + CH3OH → RhH(CH3O)(hfac)(CO)2 (hfac is hexafluoroacetylacetonate, C5HO2F6)", "note": "Its own record has doubts.", "ωB97M-V": 99.3, "PW6B95-D3(BJ)": 111.1, "PBE0-D3(BJ)": 106.5, "r²SCAN-D4": 71.0}, {"member": "RhCl(CO) + CH3OH → RhH(CH3O)Cl(CO) (RhCl(CO) as a triplet)", "note": "Its own record has doubts.", "ωB97M-V": -7.1, "PW6B95-D3(BJ)": -14.6, "PBE0-D3(BJ)": -18.0, "r²SCAN-D4": -66.2}, {"member": "RhCl(CO)2 + CH3OH → RhH(CH3O)Cl(CO)2", "note": "Its own record has doubts.", "ωB97M-V": 34.4, "PW6B95-D3(BJ)": 41.6, "PBE0-D3(BJ)": 38.7, "r²SCAN-D4": 6.5}, {"member": "RhCl(PF3) + CH3OH → RhH(CH3O)Cl(PF3) (RhCl(PF3) as a triplet)", "note": "Its own record has doubts.", "ωB97M-V": -26.3, "PW6B95-D3(BJ)": -33.1, "PBE0-D3(BJ)": -37.4, "r²SCAN-D4": -88.2}, {"member": "RhCl(PF3)2 + CH3OH → RhH(CH3O)Cl(PF3)2", "note": "Its own record has doubts.", "ωB97M-V": 21.2, "PW6B95-D3(BJ)": 26.4, "PBE0-D3(BJ)": 19.9, "r²SCAN-D4": -11.2}, {"member": "RhCp + CH3OH → RhH(CH3O)Cp (Cp is cyclopentadienyl, C5H5) (RhCp as a triplet)", "note": "Its own record has doubts.", "ωB97M-V": -93.5, "PW6B95-D3(BJ)": -99.6, "PBE0-D3(BJ)": -108.0, "r²SCAN-D4": -159.0}, {"member": "RhCp(CO) + CH3OH → RhH(CH3O)Cp(CO) (Cp is cyclopentadienyl, C5H5)", "note": "Its own record has doubts.", "ωB97M-V": -45.6, "PW6B95-D3(BJ)": -40.1, "PBE0-D3(BJ)": -47.7, "r²SCAN-D4": -80.8}, {"member": "RhH(CO)3 + CH3OH → RhH2(CH3O)(CO)3", "note": "Its own record has doubts.", "ωB97M-V": 71.7, "PW6B95-D3(BJ)": 86.6, "PBE0-D3(BJ)": 82.5, "r²SCAN-D4": 54.2}, {"member": "Ru(C2H5)Cp(CO) + CH3OH → RuH(C2H5)(CH3O)Cp(CO) (Cp is cyclopentadienyl, C5H5)", "note": "Its own record has doubts.", "ωB97M-V": 59.2, "PW6B95-D3(BJ)": 63.7, "PBE0-D3(BJ)": 58.8, "r²SCAN-D4": 27.2}, {"member": "Ru(C6H6) + CH3OH → RuH(C6H6)(CH3O) (C6H6 is benzene, C6H6) (Ru(C6H6) as a triplet)", "note": "Its own record has doubts.", "ωB97M-V": -143.6, "PW6B95-D3(BJ)": -147.0, "PBE0-D3(BJ)": -148.7, "r²SCAN-D4": -193.8}, {"member": "Ru(CH2CHCH2)2 + CH3OH → RuH(CH2CHCH2)2(CH3O)", "note": "Its own record has doubts.", "ωB97M-V": -36.2, "PW6B95-D3(BJ)": -33.6, "PBE0-D3(BJ)": -38.9, "r²SCAN-D4": -73.1}, {"member": "Ru(CH2CHCHCH2)(CO)2 + CH3OH → RuH(CH2CHCHCH2)(CH3O)(CO)2", "note": "Its own record has doubts.", "ωB97M-V": -0.9, "PW6B95-D3(BJ)": 10.4, "PBE0-D3(BJ)": 13.4, "r²SCAN-D4": -9.4}, {"member": "Ru(CH3)Cp(CO) + CH3OH → RuH(CH3O)(CH3)Cp(CO) (Cp is cyclopentadienyl, C5H5)", "note": "Its own record has doubts.", "ωB97M-V": 6.2, "PW6B95-D3(BJ)": 9.6, "PBE0-D3(BJ)": 2.0, "r²SCAN-D4": -26.6}, {"member": "Ru(CO)3 + CH3OH → RuH(CH3O)(CO)3", "note": "Its own record has doubts.", "ωB97M-V": -127.9, "PW6B95-D3(BJ)": -110.5, "PBE0-D3(BJ)": -113.6, "r²SCAN-D4": -134.6}, {"member": "Ru(CO)4 + CH3OH → RuH(CH3O)(CO)4", "note": "Its own record has doubts.", "ωB97M-V": -48.0, "PW6B95-D3(BJ)": -19.3, "PBE0-D3(BJ)": -21.1, "r²SCAN-D4": -38.1}, {"member": "Ru(Me-amd)2(CO) + CH3OH → RuH(Me-amd)2(CH3O)(CO) (Me-amd is N,N'-dimethylacetamidinate, C4H9N2)", "note": "Its own record has doubts.", "ωB97M-V": 27.1, "PW6B95-D3(BJ)": 31.4, "PBE0-D3(BJ)": 27.8, "r²SCAN-D4": -4.9}, {"member": "Ru(PhEt) + CH3OH → RuH(CH3O)(PhEt) (PhEt is ethylbenzene, C8H10) (Ru(PhEt) as a triplet)", "note": "Its own record has doubts.", "ωB97M-V": -150.3, "PW6B95-D3(BJ)": -152.3, "PBE0-D3(BJ)": -152.2, "r²SCAN-D4": -194.3}, {"member": "Ru(acac)2(CO) + CH3OH → RuH(CH3O)(acac)2(CO) (acac is acetylacetonate, C5H7O2)", "note": "Its own record has doubts.", "ωB97M-V": 103.0, "PW6B95-D3(BJ)": 102.9, "PBE0-D3(BJ)": 94.1, "r²SCAN-D4": 48.1}, {"member": "Ru(cod)(CO)2 + CH3OH → RuH(CH3O)(cod)(CO)2 (cod is 1,5-cyclooctadiene, C8H12)", "note": "Its own record has doubts.", "ωB97M-V": -45.5, "PW6B95-D3(BJ)": -25.4, "PBE0-D3(BJ)": -19.5, "r²SCAN-D4": -36.3}, {"member": "Ru(cymene) + CH3OH → RuH(cymene)(CH3O) (cymene is p-cymene, C10H14) (Ru(cymene) as a triplet)", "note": "Its own record has doubts.", "ωB97M-V": -156.4, "PW6B95-D3(BJ)": -156.9, "PBE0-D3(BJ)": -157.6, "r²SCAN-D4": -199.1}, {"member": "Ru(dmbd)(CO)2 + CH3OH → RuH(CH3O)(dmbd)(CO)2 (dmbd is 2,3-dimethylbutadiene, C6H10)", "note": "Its own record has doubts.", "ωB97M-V": -3.4, "PW6B95-D3(BJ)": 7.6, "PBE0-D3(BJ)": 13.0, "r²SCAN-D4": -11.3}, {"member": "Ru(tmm)(CO)2 + CH3OH → RuH(CH3O)(tmm)(CO)2 (tmm is trimethylenemethane, C4H6)", "note": "Its own record has doubts.", "ωB97M-V": 79.3, "PW6B95-D3(BJ)": 81.2, "PBE0-D3(BJ)": 70.5, "r²SCAN-D4": 44.2}, {"member": "RuCl2(CO)2 + CH3OH → RuH(CH3O)Cl2(CO)2", "note": "Its own record has doubts.", "ωB97M-V": 91.8, "PW6B95-D3(BJ)": 97.9, "PBE0-D3(BJ)": 99.6, "r²SCAN-D4": 70.9}, {"member": "TaHCp2 + CH3OH → TaH2(CH3O)Cp2 (Cp is cyclopentadienyl, C5H5) (TaHCp2 as a triplet)", "note": "Its own record has doubts.", "ωB97M-V": -135.7, "PW6B95-D3(BJ)": -143.6, "PBE0-D3(BJ)": -130.6, "r²SCAN-D4": -145.4}, {"member": "W(CO)5 + CH3OH → WH(CH3O)(CO)5", "note": "Its own record has doubts.", "ωB97M-V": -42.0, "PW6B95-D3(BJ)": -16.0, "PBE0-D3(BJ)": -13.2, "r²SCAN-D4": -19.1}, {"member": "WCp2 + CH3OH → WH(CH3O)Cp2 (Cp is cyclopentadienyl, C5H5) (WCp2 as a triplet)", "note": "Its own record has doubts.", "ωB97M-V": -148.9, "PW6B95-D3(BJ)": -158.4, "PBE0-D3(BJ)": -147.7, "r²SCAN-D4": -164.3}], "agreement": {"margin": 4.0, "all methods": {"on_each_member's_sign": {"agree": 77, "disagree": 10, "too_close_to_tell": 1}, "on_each_pair's_order": {"agree": 3397, "disagree": 237, "too_close_to_tell": 194}}, "PW6B95-D3(BJ) against ωB97M-V": {"on_each_member's_sign": {"agree": 84, "disagree": 0, "too_close_to_tell": 4}, "on_each_pair's_order": {"agree": 3616, "disagree": 40, "too_close_to_tell": 172}, "mean_difference": 5.05, "mean_absolute_difference_as_percent_of_the_mean_size": 12.0, "mean_absolute_difference_in_changes_between_members_as_percent_of_their_mean_size": 10.2}, "PBE0-D3(BJ) against ωB97M-V": {"on_each_member's_sign": {"agree": 83, "disagree": 0, "too_close_to_tell": 5}, "on_each_pair's_order": {"agree": 3589, "disagree": 71, "too_close_to_tell": 168}, "mean_difference": 2.21, "mean_absolute_difference_as_percent_of_the_mean_size": 11.2, "mean_absolute_difference_in_changes_between_members_as_percent_of_their_mean_size": 11.6}, "r²SCAN-D4 against ωB97M-V": {"on_each_member's_sign": {"agree": 77, "disagree": 6, "too_close_to_tell": 5}, "on_each_pair's_order": {"agree": 3420, "disagree": 226, "too_close_to_tell": 182}, "mean_difference": -27.3, "mean_absolute_difference_as_percent_of_the_mean_size": 36.3, "mean_absolute_difference_in_changes_between_members_as_percent_of_their_mean_size": 22.9}}}, {"quantity": "the enthalpy of the fastest path's highest saddle over the free reactants at 298 K, in kJ/mol", "methods_and_checks": ["Single points in def2-TZVPD in PySCF, on ωB97X-D3(BJ) structures (or in a few cases ωB97X-V's) that the learned potential OrbMol-v2 proposed, with harmonic thermal terms. Each is one reaction of free molecules in the gas, which was listed by rule, and the pair may react faster in another way. Against measurements on small molecules, ωB97M-V missed three of our five marks. Its reaction enthalpies are off by 7 kJ/mol on average (8%) in 27 cases with no transition metal, which passed, and by 20 (24%) in 14 with one, which missed. Its 16 rates of abstraction are off threefold on average, which passed. Its 12 other rates are off twentyfold, and their changes between like cases by 106%, which missed. The worst are its only two of transition metals: Ti(NMe2)4 with NH3 is ten million times too slow, for no known reason, and Fe(CO)4 with H2, which changes spin, 20,000 times too fast. Its 20 activation energies are off by 7 kJ/mol (42%), which missed. In that order CCSD(T), which lacks that Ti case, is off by 6%, 16%, elevenfold, eightfold and 21%. Four more cases have no calculated rate. Nearly all the rates are of silanes and germanes, and none is of Mo, W, Ru, Rh or Ir, nor of an exchange between centres, a silylation, an addition to an oxo or a transfer of O."], "members": [{"member": "Co(CH2CHCH2)(CO)2 + CH3OH → CoH(CH2CHCH2)(CH3O)(CO)2", "note": "Its own record has doubts.", "ωB97M-V": 128.0, "PW6B95-D3(BJ)": 139.4, "PBE0-D3(BJ)": 134.1, "r²SCAN-D4": 96.1}, {"member": "Co(CO)2(NO) + CH3OH → CoH(CH3O)(CO)2(NO)", "note": "Its own record has doubts.", "ωB97M-V": 135.1, "PW6B95-D3(BJ)": 140.8, "PBE0-D3(BJ)": 135.7, "r²SCAN-D4": 85.9}, {"member": "Co(CO)3 + CH3OH → CoH(CH3O)(CO)3", "note": "Its own record has doubts.", "ωB97M-V": 94.0, "PW6B95-D3(BJ)": 102.3, "PBE0-D3(BJ)": 96.9, "r²SCAN-D4": 63.2}, {"member": "CoCp(CO) + CH3OH → CoH(CH3O)Cp(CO) (Cp is cyclopentadienyl, C5H5) (CoCp(CO) as a triplet)", "note": "Its own record has doubts.", "ωB97M-V": 100.9, "PW6B95-D3(BJ)": 105.7, "PBE0-D3(BJ)": 102.7, "r²SCAN-D4": 34.9}, {"member": "Cu(acac) + CH3OH → CuH(CH3O)(acac) (acac is acetylacetonate, C5H7O2)", "note": "Its own record has doubts.", "ωB97M-V": 110.7, "PW6B95-D3(BJ)": 104.9, "PBE0-D3(BJ)": 93.2, "r²SCAN-D4": 21.4}, {"member": "Cu(hfac) + CH3OH → CuH(CH3O)(hfac) (hfac is hexafluoroacetylacetonate, C5HO2F6)", "note": "Its own record has doubts.", "ωB97M-V": 124.3, "PW6B95-D3(BJ)": 119.5, "PBE0-D3(BJ)": 108.2, "r²SCAN-D4": 34.6}, {"member": "CuCp + CH3OH → CuH(CH3O)Cp (Cp is cyclopentadienyl, C5H5)", "note": "Its own record has doubts.", "ωB97M-V": 94.6, "PW6B95-D3(BJ)": 83.9, "PBE0-D3(BJ)": 71.5, "r²SCAN-D4": 0.3}, {"member": "Ir(C2H4)(acac) + CH3OH → IrH(C2H4)(CH3O)(acac) (acac is acetylacetonate, C5H7O2)", "note": "Its own record has doubts.", "ωB97M-V": -48.2, "PW6B95-D3(BJ)": -48.1, "PBE0-D3(BJ)": -55.9, "r²SCAN-D4": -79.7}, {"member": "Ir(C2H4)Cp + CH3OH → IrH(C2H4)(CH3O)Cp (Cp is cyclopentadienyl, C5H5)", "note": "Its own record has doubts.", "ωB97M-V": -9.1, "PW6B95-D3(BJ)": -3.1, "PBE0-D3(BJ)": -12.0, "r²SCAN-D4": -32.1}, {"member": "Ir(CH2CHCH2)(CO)2 + CH3OH → IrH(CH2CHCH2)(CH3O)(CO)2", "note": "Its own record has doubts.", "ωB97M-V": 132.5, "PW6B95-D3(BJ)": 141.5, "PBE0-D3(BJ)": 130.6, "r²SCAN-D4": 108.0}, {"member": "Ir(CH2CHCH2)(CO)3 + CH3OH → IrH(CH2CHCH2)(CH3O)(CO)3", "note": "Its own record has doubts.", "ωB97M-V": 189.9, "PW6B95-D3(BJ)": 195.8, "PBE0-D3(BJ)": 192.6, "r²SCAN-D4": 170.9}, {"member": "Ir(EtCp) + CH3OH → IrH(CH3O)(EtCp) (EtCp is ethylcyclopentadienyl, C7H9) (Ir(EtCp) as a triplet)", "note": "Its own record has doubts.", "ωB97M-V": -64.7, "PW6B95-D3(BJ)": -70.8, "PBE0-D3(BJ)": -72.1, "r²SCAN-D4": -86.7}, {"member": "Ir(Me-amd)(CO) + CH3OH → IrH(Me-amd)(CH3O)(CO) (Me-amd is N,N'-dimethylacetamidinate, C4H9N2)", "note": "Its own record has doubts.", "ωB97M-V": -42.7, "PW6B95-D3(BJ)": -40.3, "PBE0-D3(BJ)": -51.3, "r²SCAN-D4": -73.0}, {"member": "Ir(Me-amd)(CO)2 + CH3OH → IrH(Me-amd)(CH3O)(CO)2 (Me-amd is N,N'-dimethylacetamidinate, C4H9N2)", "note": "Its own record has doubts.", "ωB97M-V": 150.2, "PW6B95-D3(BJ)": 158.3, "PBE0-D3(BJ)": 147.1, "r²SCAN-D4": 121.4}, {"member": "Ir(MeCp) + CH3OH → IrH(CH3O)(MeCp) (MeCp is methylcyclopentadienyl, C6H7) (Ir(MeCp) as a triplet)", "note": "Its own record has doubts.", "ωB97M-V": -61.3, "PW6B95-D3(BJ)": -67.7, "PBE0-D3(BJ)": -70.5, "r²SCAN-D4": -85.1}, {"member": "Ir(acac) + CH3OH → IrH(CH3O)(acac) (acac is acetylacetonate, C5H7O2)", "note": "Its own record has doubts.", "ωB97M-V": -65.3, "PW6B95-D3(BJ)": -64.1, "PBE0-D3(BJ)": -71.4, "r²SCAN-D4": -89.4}, {"member": "Ir(acac)(CO) + CH3OH → IrH(CH3O)(acac)(CO) (acac is acetylacetonate, C5H7O2)", "note": "Its own record has doubts.", "ωB97M-V": -48.1, "PW6B95-D3(BJ)": -45.9, "PBE0-D3(BJ)": -55.6, "r²SCAN-D4": -76.4}, {"member": "Ir(acac)(CO)2 + CH3OH → IrH(CH3O)(acac)(CO)2 (acac is acetylacetonate, C5H7O2)", "note": "Its own record has doubts.", "ωB97M-V": 170.0, "PW6B95-D3(BJ)": 178.0, "PBE0-D3(BJ)": 166.7, "r²SCAN-D4": 142.0}, {"member": "Ir(acac)(cod) + CH3OH → IrH(CH3O)(acac)(cod) (acac is acetylacetonate, C5H7O2) (cod is 1,5-cyclooctadiene, C8H12)", "note": "Its own record has doubts.", "ωB97M-V": 130.4, "PW6B95-D3(BJ)": 137.7, "PBE0-D3(BJ)": 128.2, "r²SCAN-D4": 103.8}, {"member": "Ir(hfac)(CO) + CH3OH → IrH(CH3O)(hfac)(CO) (hfac is hexafluoroacetylacetonate, C5HO2F6)", "note": "Its own record has doubts.", "ωB97M-V": -50.5, "PW6B95-D3(BJ)": -48.6, "PBE0-D3(BJ)": -58.4, "r²SCAN-D4": -80.0}, {"member": "Ir(hfac)(CO)2 + CH3OH → IrH(CH3O)(hfac)(CO)2 (hfac is hexafluoroacetylacetonate, C5HO2F6)", "note": "Its own record has doubts.", "ωB97M-V": 154.0, "PW6B95-D3(BJ)": 161.9, "PBE0-D3(BJ)": 152.0, "r²SCAN-D4": 128.1}, {"member": "IrCl(CO)2 + CH3OH → IrH(CH3O)Cl(CO)2", "note": "Its own record has doubts.", "ωB97M-V": 34.3, "PW6B95-D3(BJ)": 38.5, "PBE0-D3(BJ)": 33.3, "r²SCAN-D4": 13.1}, {"member": "IrCl(CO)3 + CH3OH → IrH(CH3O)Cl(CO)3", "note": "Its own record has doubts.", "ωB97M-V": 164.2, "PW6B95-D3(BJ)": 175.0, "PBE0-D3(BJ)": 167.5, "r²SCAN-D4": 148.3}, {"member": "IrCl3 + CH3OH → IrH(CH3O)Cl3 (IrCl3 as a triplet) (IrH(CH3O)Cl3 as a triplet)", "note": "Its own record has doubts.", "ωB97M-V": 56.9, "PW6B95-D3(BJ)": 47.3, "PBE0-D3(BJ)": 38.6, "r²SCAN-D4": 7.4}, {"member": "IrCp + CH3OH → IrH(CH3O)Cp (Cp is cyclopentadienyl, C5H5) (IrCp as a triplet)", "note": "Its own record has doubts.", "ωB97M-V": -60.4, "PW6B95-D3(BJ)": -67.2, "PBE0-D3(BJ)": -70.2, "r²SCAN-D4": -86.6}, {"member": "IrH(CO)3 + CH3OH → IrH2(CH3O)(CO)3", "note": "Its own record has doubts.", "ωB97M-V": 124.1, "PW6B95-D3(BJ)": 137.1, "PBE0-D3(BJ)": 124.9, "r²SCAN-D4": 105.3}, {"member": "Mo(C6H6)(CO)2 + CH3OH → MoH(C6H6)(CH3O)(CO)2 (C6H6 is benzene, C6H6)", "note": "Its own record has doubts.", "ωB97M-V": 27.0, "PW6B95-D3(BJ)": 28.1, "PBE0-D3(BJ)": 16.6, "r²SCAN-D4": -6.4}, {"member": "Mo(CH2CHCH2)Cp(CO) + CH3OH → MoH(CH2CHCH2)(CH3O)Cp(CO) (Cp is cyclopentadienyl, C5H5)", "note": "Its own record has doubts.", "ωB97M-V": 14.0, "PW6B95-D3(BJ)": 9.4, "PBE0-D3(BJ)": 3.1, "r²SCAN-D4": -18.7}, {"member": "Mo(CO)5 + CH3OH → MoH(CH3O)(CO)5", "note": "Its own record has doubts.", "ωB97M-V": 93.3, "PW6B95-D3(BJ)": 105.1, "PBE0-D3(BJ)": 102.5, "r²SCAN-D4": 84.8}, {"member": "Mo(EtCp)2 + CH3OH → MoH(CH3O)(EtCp)2 (EtCp is ethylcyclopentadienyl, C7H9) (Mo(EtCp)2 as a triplet)", "note": "Its own record has doubts.", "ωB97M-V": 54.8, "PW6B95-D3(BJ)": 40.8, "PBE0-D3(BJ)": 48.0, "r²SCAN-D4": 26.3}, {"member": "MoBr4 + CH3OH → MoH(CH3O)Br4 (MoBr4 as a triplet)", "note": "Its own record has doubts.", "ωB97M-V": 210.4, "PW6B95-D3(BJ)": 185.6, "PBE0-D3(BJ)": 184.4, "r²SCAN-D4": 151.4}, {"member": "MoCp(CO)(NO) + CH3OH → MoH(CH3O)Cp(CO)(NO) (Cp is cyclopentadienyl, C5H5)", "note": "Its own record has doubts.", "ωB97M-V": -1.2, "PW6B95-D3(BJ)": -3.4, "PBE0-D3(BJ)": -16.4, "r²SCAN-D4": -35.7}, {"member": "MoCp2 + CH3OH → MoH(CH3O)Cp2 (Cp is cyclopentadienyl, C5H5) (MoCp2 as a triplet)", "note": "Its own record has doubts.", "ωB97M-V": 55.0, "PW6B95-D3(BJ)": 39.5, "PBE0-D3(BJ)": 46.7, "r²SCAN-D4": 24.5}, {"member": "MoHCp(CO)2 + CH3OH → MoH2(CH3O)Cp(CO)2 (Cp is cyclopentadienyl, C5H5)", "note": "Its own record has doubts.", "ωB97M-V": 16.1, "PW6B95-D3(BJ)": 17.0, "PBE0-D3(BJ)": 8.3, "r²SCAN-D4": -10.9}, {"member": "NbCp(CO)3 + CH3OH → NbH(CH3O)Cp(CO)3 (Cp is cyclopentadienyl, C5H5)", "note": "Its own record has doubts.", "ωB97M-V": 40.3, "PW6B95-D3(BJ)": 38.2, "PBE0-D3(BJ)": 31.9, "r²SCAN-D4": 13.8}, {"member": "NbHCp2 + CH3OH → NbH2(CH3O)Cp2 (Cp is cyclopentadienyl, C5H5) (NbHCp2 as a triplet)", "note": "Its own record has doubts.", "ωB97M-V": 27.1, "PW6B95-D3(BJ)": 12.3, "PBE0-D3(BJ)": 18.0, "r²SCAN-D4": -0.6}, {"member": "Ni(CO)3 + CH3OH → NiH(CH3O)(CO)3", "note": "Its own record has doubts.", "ωB97M-V": 171.2, "PW6B95-D3(BJ)": 180.8, "PBE0-D3(BJ)": 176.4, "r²SCAN-D4": 145.4}, {"member": "Pt(CH2CHCH2)2 + CH3OH → PtH(CH2CHCH2)2(CH3O)", "note": "Its own record has doubts.", "ωB97M-V": 193.6, "PBE0-D3(BJ)": 186.1, "r²SCAN-D4": 157.3}, {"member": "Pt(CH3)2 + CH3OH → PtH(CH3O)(CH3)2", "note": "Its own record has doubts.", "ωB97M-V": 71.0, "PW6B95-D3(BJ)": 73.6, "PBE0-D3(BJ)": 64.0, "r²SCAN-D4": 40.9}, {"member": "Pt(CH3)2(CO) + CH3OH → PtH(CH3O)(CH3)2(CO)", "note": "Its own record has doubts.", "ωB97M-V": 104.5, "PW6B95-D3(BJ)": 111.0, "PBE0-D3(BJ)": 102.2, "r²SCAN-D4": 77.6}, {"member": "Pt(CH3)2(CO)2 + CH3OH → PtH(CH3O)(CH3)2(CO)2", "note": "Its own record has doubts.", "ωB97M-V": 280.8, "PW6B95-D3(BJ)": 281.4, "PBE0-D3(BJ)": 269.7, "r²SCAN-D4": 240.0}, {"member": "Pt(CH3)2(cod) + CH3OH → PtH(CH3O)(CH3)2(cod) (cod is 1,5-cyclooctadiene, C8H12)", "note": "Its own record has doubts.", "ωB97M-V": 189.8, "PW6B95-D3(BJ)": 187.7, "PBE0-D3(BJ)": 189.6, "r²SCAN-D4": 166.1}, {"member": "Pt(acac)2 + CH3OH → PtH(CH3O)(acac)2 (acac is acetylacetonate, C5H7O2)", "note": "Its own record has doubts.", "ωB97M-V": 194.7, "PW6B95-D3(BJ)": 198.9, "PBE0-D3(BJ)": 189.3, "r²SCAN-D4": 161.1}, {"member": "PtCl2(CO) + CH3OH → PtH(CH3O)Cl2(CO)", "note": "Its own record has doubts.", "ωB97M-V": 75.8, "PW6B95-D3(BJ)": 73.8, "PBE0-D3(BJ)": 66.8, "r²SCAN-D4": 40.5}, {"member": "PtCl2(CO)2 + CH3OH → PtH(CH3O)Cl2(CO)2", "note": "Its own record has doubts.", "ωB97M-V": 263.3, "PW6B95-D3(BJ)": 266.3, "PBE0-D3(BJ)": 258.5, "r²SCAN-D4": 233.9}, {"member": "Rh(C2H4)(acac) + CH3OH → RhH(C2H4)(CH3O)(acac) (acac is acetylacetonate, C5H7O2)", "note": "Its own record has doubts.", "ωB97M-V": 11.5, "PW6B95-D3(BJ)": 11.1, "PBE0-D3(BJ)": 4.1, "r²SCAN-D4": -32.6}, {"member": "Rh(C2H4)2(acac) + CH3OH → RhH(C2H4)2(CH3O)(acac) (acac is acetylacetonate, C5H7O2)", "note": "Its own record has doubts.", "ωB97M-V": 160.1, "PW6B95-D3(BJ)": 165.2, "PBE0-D3(BJ)": 158.4, "r²SCAN-D4": 122.9}, {"member": "Rh(C2H4)Cp + CH3OH → RhH(C2H4)(CH3O)Cp (Cp is cyclopentadienyl, C5H5)", "note": "Its own record has doubts.", "ωB97M-V": 24.4, "PW6B95-D3(BJ)": 26.3, "PBE0-D3(BJ)": 17.9, "r²SCAN-D4": -13.4}, {"member": "Rh(CH2CHCH2)(CO) + CH3OH → RhH(CH2CHCH2)(CH3O)(CO)", "note": "Its own record has doubts.", "ωB97M-V": 45.2, "PW6B95-D3(BJ)": 50.2, "PBE0-D3(BJ)": 40.6, "r²SCAN-D4": 5.6}, {"member": "Rh(CH2CHCH2)(CO)2 + CH3OH → RhH(CH2CHCH2)(CH3O)(CO)2", "note": "Its own record has doubts.", "ωB97M-V": 167.6, "PW6B95-D3(BJ)": 173.7, "PBE0-D3(BJ)": 165.8, "r²SCAN-D4": 133.4}, {"member": "Rh(EtCp) + CH3OH → RhH(CH3O)(EtCp) (EtCp is ethylcyclopentadienyl, C7H9) (Rh(EtCp) as a triplet)", "note": "Its own record has doubts.", "ωB97M-V": 8.8, "PW6B95-D3(BJ)": 1.8, "PBE0-D3(BJ)": -4.9, "r²SCAN-D4": -48.7}, {"member": "Rh(EtCp)(CO) + CH3OH → RhH(CH3O)(EtCp)(CO) (EtCp is ethylcyclopentadienyl, C7H9)", "note": "Its own record has doubts.", "ωB97M-V": 8.5, "PW6B95-D3(BJ)": 10.5, "PBE0-D3(BJ)": 1.8, "r²SCAN-D4": -28.1}, {"member": "Rh(Me-amd)(CO)2 + CH3OH → RhH(Me-amd)(CH3O)(CO)2 (Me-amd is N,N'-dimethylacetamidinate, C4H9N2)", "note": "Its own record has doubts.", "ωB97M-V": 174.6, "PW6B95-D3(BJ)": 179.7, "PBE0-D3(BJ)": 171.5, "r²SCAN-D4": 137.9}, {"member": "Rh(MeCp) + CH3OH → RhH(CH3O)(MeCp) (MeCp is methylcyclopentadienyl, C6H7) (Rh(MeCp) as a triplet)", "note": "Its own record has doubts.", "ωB97M-V": 10.9, "PW6B95-D3(BJ)": 3.5, "PBE0-D3(BJ)": -3.5, "r²SCAN-D4": -47.9}, {"member": "Rh(acac) + CH3OH → RhH(CH3O)(acac) (acac is acetylacetonate, C5H7O2) (Rh(acac) as a triplet)", "note": "Its own record has doubts.", "ωB97M-V": -4.3, "PW6B95-D3(BJ)": -18.4, "PBE0-D3(BJ)": -21.6, "r²SCAN-D4": -73.6}, {"member": "Rh(acac)(CO) + CH3OH → RhH(CH3O)(acac)(CO) (acac is acetylacetonate, C5H7O2)", "note": "Its own record has doubts.", "ωB97M-V": 14.0, "PW6B95-D3(BJ)": 15.7, "PBE0-D3(BJ)": 7.9, "r²SCAN-D4": -25.7}, {"member": "Rh(acac)(cod) + CH3OH → RhH(CH3O)(acac)(cod) (acac is acetylacetonate, C5H7O2) (cod is 1,5-cyclooctadiene, C8H12)", "note": "Its own record has doubts.", "ωB97M-V": 160.6, "PW6B95-D3(BJ)": 166.0, "PBE0-D3(BJ)": 159.9, "r²SCAN-D4": 126.1}, {"member": "Rh(hfac)(CO) + CH3OH → RhH(CH3O)(hfac)(CO) (hfac is hexafluoroacetylacetonate, C5HO2F6)", "note": "Its own record has doubts.", "ωB97M-V": 14.5, "PW6B95-D3(BJ)": 14.9, "PBE0-D3(BJ)": 6.7, "r²SCAN-D4": -29.8}, {"member": "Rh(hfac)(CO)2 + CH3OH → RhH(CH3O)(hfac)(CO)2 (hfac is hexafluoroacetylacetonate, C5HO2F6)", "note": "Its own record has doubts.", "ωB97M-V": 173.4, "PW6B95-D3(BJ)": 179.7, "PBE0-D3(BJ)": 173.6, "r²SCAN-D4": 141.4}, {"member": "RhCl(CO) + CH3OH → RhH(CH3O)Cl(CO) (RhCl(CO) as a triplet)", "note": "Its own record has doubts.", "ωB97M-V": 49.7, "PW6B95-D3(BJ)": 38.0, "PBE0-D3(BJ)": 33.4, "r²SCAN-D4": -15.2}, {"member": "RhCl(CO)2 + CH3OH → RhH(CH3O)Cl(CO)2", "note": "Its own record has doubts.", "ωB97M-V": 74.8, "PW6B95-D3(BJ)": 77.3, "PBE0-D3(BJ)": 73.4, "r²SCAN-D4": 41.2}, {"member": "RhCl(PF3) + CH3OH → RhH(CH3O)Cl(PF3) (RhCl(PF3) as a triplet)", "note": "Its own record has doubts.", "ωB97M-V": 27.6, "PW6B95-D3(BJ)": 18.8, "PBE0-D3(BJ)": 14.5, "r²SCAN-D4": -34.0}, {"member": "RhCl(PF3)2 + CH3OH → RhH(CH3O)Cl(PF3)2", "note": "Its own record has doubts.", "ωB97M-V": 72.4, "PW6B95-D3(BJ)": 73.0, "PBE0-D3(BJ)": 66.8, "r²SCAN-D4": 35.1}, {"member": "RhCp + CH3OH → RhH(CH3O)Cp (Cp is cyclopentadienyl, C5H5) (RhCp as a triplet)", "note": "Its own record has doubts.", "ωB97M-V": 17.1, "PW6B95-D3(BJ)": 9.0, "PBE0-D3(BJ)": 2.1, "r²SCAN-D4": -42.2}, {"member": "RhCp(CO) + CH3OH → RhH(CH3O)Cp(CO) (Cp is cyclopentadienyl, C5H5)", "note": "Its own record has doubts.", "ωB97M-V": 11.0, "PW6B95-D3(BJ)": 12.5, "PBE0-D3(BJ)": 3.1, "r²SCAN-D4": -28.3}, {"member": "RhH(CO)3 + CH3OH → RhH2(CH3O)(CO)3", "note": "Its own record has doubts.", "ωB97M-V": 150.9, "PW6B95-D3(BJ)": 161.6, "PBE0-D3(BJ)": 153.5, "r²SCAN-D4": 124.5}, {"member": "Ru(C2H5)Cp(CO) + CH3OH → RuH(C2H5)(CH3O)Cp(CO) (Cp is cyclopentadienyl, C5H5)", "note": "Its own record has doubts.", "ωB97M-V": 94.4, "PW6B95-D3(BJ)": 95.2, "PBE0-D3(BJ)": 89.1, "r²SCAN-D4": 59.3}, {"member": "Ru(C6H6) + CH3OH → RuH(C6H6)(CH3O) (C6H6 is benzene, C6H6) (Ru(C6H6) as a triplet)", "note": "Its own record has doubts.", "ωB97M-V": 4.0, "PW6B95-D3(BJ)": 0.0, "PBE0-D3(BJ)": -2.4, "r²SCAN-D4": -34.2}, {"member": "Ru(CH2CHCH2)2 + CH3OH → RuH(CH2CHCH2)2(CH3O)", "note": "Its own record has doubts.", "ωB97M-V": 30.2, "PW6B95-D3(BJ)": 32.5, "PBE0-D3(BJ)": 24.5, "r²SCAN-D4": -0.5}, {"member": "Ru(CH2CHCHCH2)(CO)2 + CH3OH → RuH(CH2CHCHCH2)(CH3O)(CO)2", "note": "Its own record has doubts.", "ωB97M-V": 82.5, "PW6B95-D3(BJ)": 93.9, "PBE0-D3(BJ)": 88.4, "r²SCAN-D4": 69.6}, {"member": "Ru(CH3)Cp(CO) + CH3OH → RuH(CH3O)(CH3)Cp(CO) (Cp is cyclopentadienyl, C5H5)", "note": "Its own record has doubts.", "ωB97M-V": 36.5, "PW6B95-D3(BJ)": 37.2, "PBE0-D3(BJ)": 27.1, "r²SCAN-D4": -0.8}, {"member": "Ru(CO)3 + CH3OH → RuH(CH3O)(CO)3", "note": "Its own record has doubts.", "ωB97M-V": -13.7, "PW6B95-D3(BJ)": -7.9, "PBE0-D3(BJ)": -12.7, "r²SCAN-D4": -34.2}, {"member": "Ru(CO)4 + CH3OH → RuH(CH3O)(CO)4", "note": "Its own record has doubts.", "ωB97M-V": 61.5, "PW6B95-D3(BJ)": 81.2, "PBE0-D3(BJ)": 72.9, "r²SCAN-D4": 51.1}, {"member": "Ru(Me-amd)2(CO) + CH3OH → RuH(Me-amd)2(CH3O)(CO) (Me-amd is N,N'-dimethylacetamidinate, C4H9N2)", "note": "Its own record has doubts.", "ωB97M-V": 70.7, "PW6B95-D3(BJ)": 78.3, "PBE0-D3(BJ)": 71.1, "r²SCAN-D4": 35.1}, {"member": "Ru(PhEt) + CH3OH → RuH(CH3O)(PhEt) (PhEt is ethylbenzene, C8H10) (Ru(PhEt) as a triplet)", "note": "Its own record has doubts.", "ωB97M-V": -1.3, "PW6B95-D3(BJ)": -5.4, "PBE0-D3(BJ)": -6.2, "r²SCAN-D4": -36.4}, {"member": "Ru(cod)(CO)2 + CH3OH → RuH(CH3O)(cod)(CO)2 (cod is 1,5-cyclooctadiene, C8H12)", "note": "Its own record has doubts.", "ωB97M-V": 56.9, "PW6B95-D3(BJ)": 76.7, "PBE0-D3(BJ)": 68.9, "r²SCAN-D4": 56.6}, {"member": "Ru(cymene) + CH3OH → RuH(cymene)(CH3O) (cymene is p-cymene, C10H14) (Ru(cymene) as a triplet)", "note": "Its own record has doubts.", "ωB97M-V": -7.1, "PW6B95-D3(BJ)": -10.2, "PBE0-D3(BJ)": -12.4, "r²SCAN-D4": -42.8}, {"member": "Ru(dmbd)(CO)2 + CH3OH → RuH(CH3O)(dmbd)(CO)2 (dmbd is 2,3-dimethylbutadiene, C6H10)", "note": "Its own record has doubts.", "ωB97M-V": 76.6, "PW6B95-D3(BJ)": 89.1, "PBE0-D3(BJ)": 83.5, "r²SCAN-D4": 64.3}, {"member": "Ru(tmm)(CO)2 + CH3OH → RuH(CH3O)(tmm)(CO)2 (tmm is trimethylenemethane, C4H6)", "note": "Its own record has doubts.", "ωB97M-V": 94.0, "PW6B95-D3(BJ)": 99.9, "PBE0-D3(BJ)": 89.3, "r²SCAN-D4": 64.5}, {"member": "RuCl2(CO)2 + CH3OH → RuH(CH3O)Cl2(CO)2", "note": "Its own record has doubts.", "ωB97M-V": 124.3, "PW6B95-D3(BJ)": 129.5, "PBE0-D3(BJ)": 128.1, "r²SCAN-D4": 103.1}, {"member": "W(CO)5 + CH3OH → WH(CH3O)(CO)5", "note": "Its own record has doubts.", "ωB97M-V": 66.5, "PW6B95-D3(BJ)": 78.7, "PBE0-D3(BJ)": 76.5, "r²SCAN-D4": 62.2}, {"member": "WCp2 + CH3OH → WH(CH3O)Cp2 (Cp is cyclopentadienyl, C5H5) (WCp2 as a triplet)", "note": "Its own record has doubts.", "ωB97M-V": 24.1, "PW6B95-D3(BJ)": 7.7, "PBE0-D3(BJ)": 16.3, "r²SCAN-D4": 2.9}], "agreement": {"margin": 4.0, "all methods": {"on_each_member's_sign": {"agree": 59, "disagree": 14, "too_close_to_tell": 9}, "on_each_pair's_order": {"agree": 2974, "disagree": 161, "too_close_to_tell": 186}}, "PBE0-D3(BJ) against ωB97M-V": {"on_each_member's_sign": {"agree": 73, "disagree": 1, "too_close_to_tell": 8}, "on_each_pair's_order": {"agree": 3141, "disagree": 22, "too_close_to_tell": 158}, "mean_difference": -5.12, "mean_absolute_difference_as_percent_of_the_mean_size": 8.7, "mean_absolute_difference_in_changes_between_members_as_percent_of_their_mean_size": 9.1}, "r²SCAN-D4 against ωB97M-V": {"on_each_member's_sign": {"agree": 60, "disagree": 14, "too_close_to_tell": 8}, "on_each_pair's_order": {"agree": 3008, "disagree": 137, "too_close_to_tell": 176}, "mean_difference": -34.7, "mean_absolute_difference_as_percent_of_the_mean_size": 41.5, "mean_absolute_difference_in_changes_between_members_as_percent_of_their_mean_size": 19.6}, "PW6B95-D3(BJ) against ωB97M-V": {"on_each_member's_sign": {"agree": 75, "disagree": 0, "too_close_to_tell": 6}, "on_each_pair's_order": {"agree": 3041, "disagree": 22, "too_close_to_tell": 177}, "mean_difference": 1.23, "mean_absolute_difference_as_percent_of_the_mean_size": 8.0, "mean_absolute_difference_in_changes_between_members_as_percent_of_their_mean_size": 10.3}}}]}